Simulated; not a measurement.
{"series": "The size of Cr on a site of Al in crystals with a gap, at the charge -1", "what_changes": "the host", "about": "These values are gathered from the members' own records, and the series may have further members that aren't given here. A pair of members is compared in the methods that have both. The methods disagree on it if two put it in opposite orders, each by more than any stated margin, and it's otherwise too close to tell if one is within that margin. Signs are counted likewise. A percentage is null where the mean size is within the margin. Agreement between methods doesn't show that they're right.", "quantities": [{"quantity": "the relaxation volume with the Fermi level tied to the valence band's edge, in Å³", "methods_and_checks": ["Plane-wave PAW DFT, from supercells' stresses, with each method on its own lattice. Against measurements, and as a share of their mean size, HSE06 missed the volumes of 12 dopants in Si, Ge, GaAs and diamond by 20% on average, the pressure shifts of 16 levels in Si, Ge, GaAs and InP by 19%, and the traceless dipoles of 6 defects in Si and diamond by 26%, with every clear sign right. Most of those levels' shifts are largely the band's own. No other host was checked, and so no oxide or nitride."], "members": [{"member": "wurtzite AlN", "HSE06": 6.0, "DD-r²SCAN": 6.2, "r²SCAN": 5.6}, {"member": "zinc-blende AlAs", "HSE06": 4.9, "DD-r²SCAN": 4.8, "r²SCAN": 3.6}, {"member": "α-Al2O3", "HSE06": 7.8, "DD-r²SCAN": 7.8, "r²SCAN": 7.6}], "agreement": {"margin": 0.7, "all methods": {"on_each_member's_sign": {"agree": 3, "disagree": 0}, "on_each_pair's_order": {"agree": 3, "disagree": 0}}, "DD-r²SCAN against HSE06": {"on_each_member's_sign": {"agree": 3, "disagree": 0}, "on_each_pair's_order": {"agree": 3, "disagree": 0}, "mean_difference": 0.0333, "mean_absolute_difference_as_percent_of_the_mean_size": 1.6, "mean_absolute_difference_in_changes_between_members_as_percent_of_their_mean_size": 10.3}, "r²SCAN against HSE06": {"on_each_member's_sign": {"agree": 3, "disagree": 0}, "on_each_pair's_order": {"agree": 3, "disagree": 0}, "mean_difference": -0.633, "mean_absolute_difference_as_percent_of_the_mean_size": 10.2, "mean_absolute_difference_in_changes_between_members_as_percent_of_their_mean_size": 37.9}}}]}